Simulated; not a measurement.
{"material": "I4/mmm TaNi₂(001) on F-43m CdSe(100)", "family": "metals on semiconductors and insulators", "design": {"substrate": "CdSe F-43m", "film": "TaNi2", "fit": 1}, "method": "One abrupt interface between two stoichiometric slabs in vacuum, at 0 K, with the film strained to the substrate. Indices are on the axes of each space group's standard setting. Each crystal was relaxed beforehand in r²SCAN+rVV10 in VASP. The learned potential PET-MAD ranked its faces and endings, and with D3 chose the arrangement, and but for magnetic metals and some other magnets set the film's thinning and inner displacements and each slab's far face, which DFT holds as they are. r²SCAN+rVV10 in our DFT code (PAW, 480 eV, dipole correction) relaxed up to 6 Å on each side of the interface, and the same atoms of each slab alone, for up to three pairs of endings. The values are those of the pair with the highest work of separation less the cost of its two cuts, which is the potential's less what the bare slabs gain in DFT. Band edges are those of the unstrained bulk crystals in HSE06, plus any spin–orbit shift from r²SCAN in VASP, lined up by the atoms' potentials in each slab's middle, and followed to the interface along any field there.", "check_against_measurements": {"summary": "The barriers were compared with published measurements on 249 pairs, whatever face was measured and with a pair's two barriers related by its measured gap, and were 0.45 eV off for electrons and 0.53 for holes (root mean square), with the largest misses on wide gaps. Their differences between two substrates under one metal beat predicting none, though for electrons only narrowly without the gaps of over 5 eV, but those between two metals on one substrate didn't: they were 0.44 eV off against 0.38, though 70% of those measured at 0.2 eV or more had the right sign. The works were compared with those of 62 pairs, mostly from liquid drops on ceramics or glass and then raised by 28% (the median by which the solid metals' calculated surface energies exceed their liquids' measured surface tensions), and were 0.76 J/m² too high on average, most of all on nitrides, SiC and diamond, and their differences were worse than predicting none (1.04 against 0.54 J/m²). The dipole is unchecked. Where two metals' barriers were calculated to differ by 0.65 eV or more, the measured difference was typically a third of that, so a ranking of metals is the calculation's, and may not hold in real contacts. The 25 electron barriers that were calculated at 0.6 eV or less, with 1.5 eV or more for holes, were 0.5 eV too low on average. About a fifth of the library was added after this comparison: most of its magnets, ordered alloys and semimetals, every crystal of over 24 atoms, and those with Pr, Nd or a noble gas. Eleven electron barriers with those metals, seven of them Cr's, were then 0.77 eV off, or 0.43 without Cr on BN, which was 2.2 eV too low. Three more were stopped unfinished.", "properties": {"electron barrier": {"bar": "missed, with an error in a change of substrate of 0.63 eV, against a bar of 0.40 and 1.31 for predicting no change", "least_change_taken_as_resolved": "0.65 eV"}, "hole barrier": {"bar": "missed, with an error in a change of substrate of 0.80 eV, against a bar of 0.40 and 1.71 for predicting no change", "least_change_taken_as_resolved": "0.8 eV"}}, "failed": {"a barrier's change between two metals on one substrate": "an error of 0.44 eV, against a bar of 0.40 and 0.38 for predicting no change", "work of separation": "an error in a change of 1.04 J/m², against a bar of 0.45 and 0.54 for predicting no change"}}, "known_limit": "Against measurements of liquid metals on crystals with a gap, this method's works of separation did worse than predicting no change. They are those of ideal, clean faces, and can be many times the measured ones, above all on diamond, SiC and nitrides. Our DFT code often warns that a k-mesh, which is shifted off Γ, lacks the crystal's symmetry. For 107 bulk crystals with that warning, the HSE06 gaps were within 0.1 eV of VASP's. Its effect on the slabs is untested.", "warnings": ["Nothing tests how far the two crystals would react in time, or whether this interface could be grown. Other faces, endings or oxygen contents can give very different values."], "caution": "Some of these results are doubtful; see the notes after them.", "substrate": {"formula": "CdSe", "space_group": "F-43m", "lattice_lengths_A": [6.111, 6.111, 6.111], "face": "(100)", "cells_in_the_ending": 2, "outer_planes_before_relaxing": "Se, Cd₂ at 1.5 Å", "on_the_relaxed_bare_face": "each element's outermost atom lies at a depth of 0.0 Å for Se and 1.9 Å for Cd", "hse06_gap_eV": 1.39, "r2scan_rvv10_gap_without_spin_orbit_coupling_eV": 1.01, "spin_orbit_coupling_included": true, "bare_ionisation_energy_eV": 7.13, "bare_electron_affinity_eV": 5.74}, "film": {"formula": "TaNi2", "space_group": "I4/mmm", "lattice_lengths_A": [3.135, 3.135, 7.807], "face": "(001)", "cells_in_the_ending": 1, "outer_planes_before_relaxing": "Ni, Ta at 1.3 Å, Ni at 2.6 Å", "on_the_relaxed_bare_face": "each element's outermost atom lies at a depth of 0.0 Å for Ni and 1.3 Å for Ta", "note": "The lattice lengths are the unstrained crystal's, and the bare levels the strained film's.", "bare_work_function_eV": 5.2}, "fit": "4 cells of TaNi₂(001) on 2 of CdSe(100), with [100] along [001], in 37.3 Å² and 68 atoms; the film is strained by −2.5% and −2.5% in the plane and +2.0% along its normal", "values": {"electron_barrier_eV": 0.56, "hole_barrier_eV": 0.83, "work_of_separation_J_per_m2": 2.25, "shortest_distance_across_A": 2.47, "interface_dipole_eV": -1.1}, "standard_errors": {}, "definitions": {"electron_barrier_eV": "The substrate's conduction edge less the Fermi level.", "hole_barrier_eV": "The Fermi level less the substrate's valence edge.", "work_of_separation_J_per_m2": "The energy to part the interface into two relaxed slabs, with the film still strained.", "shortest_distance_across_A": "The shortest distance between an atom of the substrate and one of the film.", "interface_dipole_eV": "How far joining raises the film's levels against the substrate's, from where a common vacuum level puts them."}, "search": ["the learned potential PET-MAD, with D3's dispersion, relaxed 32 placings of 2 pairs of endings, and has a work of separation of 2.29 J/m² for this one", "CdSe(100) is made neutral by a partly filled outer plane, and ends, before relaxing and in 2 cells of its face, in Se, Cd₂ at 1.5 Å", "TaNi₂ ends, before relaxing and in one cell of its face, in Ni, Ta at 1.3 Å, Ni at 2.6 Å"], "other_endings": ["in the same DFT with CdSe ending in Cd, Se₂ at 1.5 Å, which ranks 0.54 J/m² behind: electron barrier −0.05 eV, hole barrier 1.44 eV, dipole +0.81 eV and work of separation 1.42 J/m², with a bare ionisation energy of 5.83 eV for CdSe and Ni–Se nearest across (its joined cell's furthest atom, of Cd, moved 0.77 Å; less sure, for charge in r²SCAN's own bands, a negative barrier and a rearranged bare slab)"], "bonding": "shortest distance across 2.47 Å (Ni–Se, the film's atom first); contacts within 1.17 times their covalent radii and 0.7 Å of both atoms' shortest: Ni–Se 10.7 per nm² at 2.47–2.48 Å, Ta–Se 2.7 per nm² at 2.60 Å, Ni–Cd 21.4 per nm² at 2.82–2.93 Å, Ta–Cd 5.4 per nm² at 3.23 Å", "structure": {"cell_A": [[4.321, 4.321, 0.0], [-4.321, 4.321, 0.0], [0.0, 0.0, 50.4]], "symbols": "Se Cd Cd Se Se Cd Cd Se Se Cd Cd Se Se Cd Cd Se Se Cd Cd Se Se Cd Cd Se Se Cd Cd Se Se Cd Cd Se Ni Ta Ni Ni Ta Ni Ni Ta Ni Ni Ta Ni Ni Ta Ni Ni Ta Ni Ni Ta Ni Ni Ta Ni Ni Ta Ni Ni Ta Ni Ni Ta Ni Ni Ta Ni", "substrate_atoms": 32, "positions_from_the_learned_potential_A": [[2.14, 4.31, 7.29], [2.16, 2.68, 9.17], [2.16, 5.97, 9.16], [-0.01, 2.16, 10.62], [-0.0, 6.48, 10.62], [-4.3, 4.32, 12.16], [-0.02, 4.33, 12.17], [2.16, 4.32, 13.68], [-2.16, 4.32, 13.68], [2.16, 2.16, 15.21], [-2.16, 2.16, 15.21], [-0.0, 2.16, 16.74], [0.0, 6.48, 16.74], [-4.32, 4.32, 18.27], [0.0, 4.32, 18.27], [2.16, 4.32, 19.8], [-2.16, 4.32, 19.8], [-2.16, 6.48, 21.32], [-2.16, 2.16, 21.32], [0.0, 2.16, 22.85], [0.0, 6.48, 22.85], [-4.32, 4.32, 24.38], [0.0, 4.32, 24.38], [2.16, 4.32, 25.91], [-2.16, 4.32, 25.91], [-2.15, 6.48, 27.48], [-2.15, 2.16, 27.38], [-0.06, 2.13, 28.95], [0.08, 6.45, 28.95], [-0.04, 8.6, 30.62], [0.05, 4.27, 30.64], [-2.15, 6.35, 31.32], [2.15, 4.22, 43.11], [-0.01, 4.22, 41.82], [2.16, 4.23, 40.43], [0.0, 4.23, 39.15], [2.16, 4.23, 37.82], [0.02, 8.56, 36.48], [2.18, 4.2, 35.18], [0.0, 4.23, 33.84], [2.17, 4.27, 32.5], [-0.01, 2.06, 43.11], [2.15, 6.38, 41.82], [-0.0, 2.07, 40.43], [2.16, 6.39, 39.15], [0.0, 2.07, 37.82], [-2.17, 6.39, 36.49], [0.01, 2.08, 35.19], [2.16, 6.38, 33.85], [-0.08, 2.08, 32.48], [-0.01, 6.38, 43.11], [-2.17, 6.38, 41.82], [-0.0, 6.39, 40.43], [-2.16, 6.39, 39.15], [0.0, 6.39, 37.82], [2.15, 6.39, 36.47], [-0.03, 6.4, 35.18], [-2.17, 6.39, 33.87], [0.07, 6.43, 32.48], [-2.17, 4.22, 43.11], [-0.01, 8.54, 41.82], [-2.16, 4.23, 40.43], [0.0, 8.55, 39.15], [-2.16, 4.23, 37.82], [0.02, 4.24, 36.48], [-2.14, 4.24, 35.18], [0.0, 8.56, 33.84], [-2.17, 4.16, 32.5]], "relaxed_positions_A": [[2.14, 4.31, 7.29], [2.16, 2.68, 9.17], [2.16, 5.97, 9.16], [-0.01, 2.16, 10.62], [-0.0, 6.48, 10.62], [-4.3, 4.32, 12.16], [-0.02, 4.33, 12.17], [2.16, 4.32, 13.68], [-2.16, 4.32, 13.68], [2.16, 2.16, 15.21], [-2.16, 2.16, 15.21], [0.0, 2.16, 16.74], [0.0, 6.48, 16.74], [-4.32, 4.32, 18.27], [0.0, 4.32, 18.27], [2.16, 4.32, 19.8], [-2.16, 4.32, 19.8], [-2.16, 6.48, 21.32], [-2.16, 2.16, 21.32], [0.0, 2.16, 22.85], [0.0, 6.48, 22.85], [-4.32, 4.32, 24.38], [0.0, 4.32, 24.38], [2.16, 4.32, 25.91], [-2.16, 4.32, 25.91], [-2.16, 6.48, 27.47], [-2.16, 2.16, 27.38], [-0.07, 2.14, 28.96], [0.07, 6.46, 28.95], [-0.02, 8.59, 30.66], [0.03, 4.28, 30.65], [-2.16, 6.4, 31.37], [2.15, 4.22, 43.17], [-0.01, 4.22, 41.88], [2.16, 4.23, 40.49], [0.0, 4.23, 39.21], [2.16, 4.23, 37.88], [0.0, 8.54, 36.52], [2.16, 4.24, 35.23], [-0.0, 4.22, 33.88], [2.16, 4.26, 32.54], [-0.01, 2.06, 43.17], [2.15, 6.38, 41.88], [-0.0, 2.07, 40.49], [2.16, 6.39, 39.21], [0.0, 2.07, 37.88], [-2.16, 6.4, 36.54], [-0.0, 2.06, 35.23], [2.16, 6.39, 33.85], [-0.02, 2.05, 32.55], [-0.01, 6.38, 43.17], [-2.17, 6.38, 41.88], [-0.0, 6.39, 40.49], [-2.16, 6.39, 39.21], [0.0, 6.39, 37.88], [2.16, 6.4, 36.52], [0.0, 6.38, 35.23], [-2.16, 6.39, 33.97], [0.02, 6.36, 32.55], [-2.17, 4.22, 43.17], [-0.01, 8.54, 41.88], [-2.16, 4.23, 40.49], [0.0, 8.55, 39.21], [-2.16, 4.23, 37.88], [0.0, 4.22, 36.52], [-2.16, 4.23, 35.23], [0.0, 8.54, 33.88], [-2.16, 4.23, 32.54]], "largest_force_eV_per_A": 0.053}, "notes_on_the_results": {"warnings": ["CdSe's bare levels, and so the dipole, are those of its partly filled plane, and may be far from a real surface's. So may the line-up, where the crystals hardly bond.", "The joined cell has rearranged, moving an atom of Se in CdSe by 2.2 Å, and another search could end elsewhere."]}, "run_times": ["structure search with the learned potential PET-MAD and D3 (68 atoms): 135 s on 16 vCPUs (AMD EPYC).", "r²SCAN+rVV10 potentials and edges of a bulk crystal in our DFT code (2 atoms): 6 s on 16 vCPUs (Intel Xeon).", "HSE06 band edges of a bulk crystal in our DFT code (2 atoms): 11 s on 16 vCPUs (Intel Xeon).", "r²SCAN+rVV10 relaxation of a slab in our DFT code, 5 runs (32 to 68 atoms): 51 to 518 s each on 16 vCPUs (AMD EPYC, Intel Xeon).", "r²SCAN+rVV10 single point of a slab in our DFT code, 5 runs (32 to 68 atoms): 36 to 213 s each on 16 vCPUs (AMD EPYC)."]}